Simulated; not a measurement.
{"formula": "BiPt2Se3", "space_group": "P-3m1", "property": "Bader charges", "method": {"name": "r²SCAN+rVV10, with Bader's analysis of the density", "program": "our DFT code", "known_error": "In our tests on over 100 crystals, our DFT code's and VASP's mean charges of an element differed by 0.01 e in the median, and by about 0.3 e at most, in perchlorates, where our DFT code's match a calculation with all the electrons."}, "notes": ["Sites are numbered by element in the order of the structure's list, and are given only where an element's atoms differ by 0.05 e or more.", "A Bader charge is not an oxidation state: in a salt it's usually smaller, and in an alloy it also counts how the atoms share the space.", "Our own script averages the atoms' charges, and gives any maximum of the density on a bond between two like atoms of a non-metal or metalloid to those atoms.", "Electrons between the atoms, as in an electride, count as an atom's unless the density has a maximum there.", "The values leave out spin–orbit coupling."], "structure": {"cell": {"a": 7.678, "c": 5.176}, "sites": [["Bi", "2d", "1/3", "2/3", 0.3371], ["Pt", "1a", 0, 0, 0], ["Pt", "3e", 0.5, 0, 0], ["Se", "6i", 0.172, 0.828, 0.7654]], "relaxed_in": "r²SCAN+rVV10", "starting_structure": "a guess, made by putting other elements into a known structure and scaling its cell"}, "values": {"mean_charges_e": {"Bi": 0.75, "Pt": -0.11, "Se": -0.17}, "charges_of_unlike_sites_e": {"Pt1": 0.08, "Pt2": -0.18}, "mean_basin_volumes_Å3": {"Bi": 24.8, "Pt": 19.8, "Se": 22.6}}, "ground_state": {"method": "r²SCAN+rVV10", "program": "our DFT code", "energy_above_hull_meV_per_atom": 41, "magnetic_order": "none"}, "run_times": {"this_property": ["Our DFT code, r²SCAN+rVV10 single point with Bader charges (12 atoms, 480 k-points): 17 s on 16 vCPUs (Intel Xeon)."]}}